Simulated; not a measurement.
{"material": "amorphous Si₇₁Sr₁₉Ta₁₀ oxynitride with 33% N", "family": "silicate, aluminate and oxynitride glasses", "design": {"Al": 0, "Mg": 0, "Sr": 19, "La": 0, "Y": 0, "Sc": 0, "Ta": 10, "Ti": 0, "nitrogen": 33}, "nominal_atomic_percent": {"Si": 27.34, "Sr": 7.32, "Ta": 3.85, "O": 41.2, "N": 20.29}, "method": "One small cell of this glass, which a learned potential quenched from the melt. r²SCAN in the DFT code relaxed the atoms without spin, in a cell whose volume the potential had set, and HSE06 was run on the result. A gap lies between a cell's highest filled and lowest empty levels at Γ, so tail and defect states count. The formation energy is from the elements' crystals and O₂ and N₂ molecules, with no correction. The quench is many orders of magnitude faster than any real melt's, and the glass has no hydrogen or pores, so a deposited film may be denser or lighter. This composition may crystallise, unmix or lose nitrogen when it is really melted.", "check_against_measurements": "None of these values has been checked against measurements.", "atoms_in_the_cell": {"N": 17, "O": 34, "Si": 23, "Sr": 6, "Ta": 3}, "shows_crystalline_order": false, "formation_energy_ev_per_atom": -2.293, "r2scan_gap_ev": 2.877, "hse06_gap_ev": 3.835, "relaxation": {"converged": true, "steps": 8, "energy_change_ev": -0.284, "largest_force_left_ev_per_angstrom": 0.053}, "structure_from_the_learned_potential": {"cubic_cell_side_angstrom": 10.509, "positions_angstrom": {"N": [[9.179, 4.314, 8.07], [5.258, 9.221, 3.022], [7.823, 1.814, 7.321], [2.457, 0.396, 6.9], [2.252, 9.723, 0.614], [4.415, 8.856, 6.047], [0.169, 4.083, 5.685], [2.397, 2.908, 7.18], [8.005, 9.526, 1.744], [8.403, 2.65, 4.632], [3.766, 6.998, 3.919], [5.658, 2.24, 9.823], [9.779, 4.516, 2.85], [8.351, 5.514, 0.42], [8.643, 5.473, 5.417], [2.42, 7.171, 1.217], [8.579, 7.076, 3.021]], "O": [[0.172, 6.426, 7.338], [1.528, 9.249, 5.119], [10.363, 8.307, 1.263], [2.666, 4.991, 5.471], [4.854, 6.023, 6.256], [0.658, 4.863, 0.504], [6.696, 4.74, 8.823], [6.142, 0.736, 1.508], [7.038, 0.322, 5.171], [3.179, 5.351, 10.066], [2.345, 8.04, 7.386], [4.254, 10.459, 9.253], [3.668, 1.394, 1.001], [4.989, 4.538, 4.156], [7.237, 4.8, 2.862], [7.033, 10.179, 9.062], [5.998, 7.649, 7.966], [2.082, 1.428, 9.458], [9.239, 8.108, 5.42], [9.648, 0.361, 5.626], [8.551, 2.832, 9.865], [5.088, 5.875, 1.804], [2.217, 4.505, 2.195], [10.132, 9.473, 3.57], [10.487, 1.778, 8.057], [5.418, 3.183, 1.912], [0.038, 9.087, 7.151], [2.394, 2.426, 4.812], [5.609, 8.477, 0.688], [0.497, 2.341, 1.945], [4.89, 1.887, 6.876], [4.079, 0.753, 4.754], [0.884, 7.873, 9.486], [6.724, 7.587, 5.263]], "Si": [[8.322, 1.316, 5.691], [8.267, 7.035, 4.742], [6.343, 9.596, 1.7], [9.069, 2.572, 8.273], [5.209, 1.935, 0.893], [0.633, 3.945, 1.919], [10.308, 9.364, 5.378], [3.369, 1.652, 6.079], [3.98, 5.665, 4.864], [2.668, 9.286, 6.335], [1.598, 1.568, 7.917], [9.375, 4.037, 4.501], [9.241, 8.625, 2.447], [2.188, 5.475, 0.799], [5.535, 7.525, 6.456], [1.8, 3.658, 5.754], [5.653, 4.598, 2.641], [8.126, 4.509, 9.57], [0.761, 7.848, 7.854], [1.31, 8.345, 0.533], [3.051, 0.42, 10.296], [8.527, 5.545, 2.098], [9.817, 5.175, 6.746]], "Sr": [[4.322, 4.04, 8.628], [8.556, 1.719, 1.954], [3.98, 7.906, 9.349], [7.685, 7.911, 9.801], [1.862, 0.619, 2.988], [6.686, 3.992, 6.27]], "Ta": [[5.981, 1.012, 8.474], [4.192, 7.517, 2.239], [5.414, 9.965, 4.765]]}}, "structure_relaxed_by_dft": {"cubic_cell_side_angstrom": 10.509, "positions_angstrom": {"N": [[9.15, 4.307, 8.032], [5.236, 9.222, 3.013], [7.816, 1.788, 7.323], [2.459, 0.401, 6.916], [2.356, 9.626, 0.649], [4.437, 8.891, 6.049], [0.191, 4.09, 5.658], [2.354, 2.896, 7.242], [8.011, 9.534, 1.764], [8.437, 2.639, 4.646], [3.641, 6.999, 3.885], [5.633, 2.199, 9.804], [9.741, 4.49, 2.821], [8.327, 5.558, 0.379], [8.666, 5.482, 5.403], [2.364, 7.095, 1.194], [8.604, 7.076, 3.009]], "O": [[0.18, 6.432, 7.338], [1.542, 9.232, 5.133], [10.354, 8.35, 1.236], [2.699, 4.991, 5.556], [4.871, 6.073, 6.218], [0.659, 4.772, 0.49], [6.67, 4.721, 8.804], [6.157, 0.782, 1.572], [7.053, 0.318, 5.154], [3.188, 5.262, 10.106], [2.377, 8.051, 7.412], [4.264, 10.412, 9.205], [3.686, 1.35, 0.961], [4.939, 4.607, 4.091], [7.183, 4.822, 2.788], [7.042, 10.228, 9.205], [6.052, 7.664, 7.941], [2.031, 1.301, 9.481], [9.247, 8.112, 5.428], [9.664, 0.359, 5.615], [8.522, 2.856, 9.852], [5.037, 5.986, 1.797], [2.186, 4.482, 2.236], [10.137, 9.47, 3.574], [10.464, 1.761, 8.078], [5.313, 3.269, 1.82], [0.052, 9.095, 7.16], [2.458, 2.465, 4.852], [5.611, 8.524, 0.678], [0.512, 2.312, 2.0], [4.858, 1.94, 6.866], [4.052, 0.729, 4.755], [0.864, 7.891, 9.477], [6.744, 7.627, 5.238]], "Si": [[8.329, 1.302, 5.705], [8.293, 7.041, 4.724], [6.344, 9.609, 1.697], [9.052, 2.562, 8.278], [5.213, 1.935, 0.898], [0.621, 3.914, 1.926], [10.317, 9.365, 5.377], [3.365, 1.668, 6.125], [3.955, 5.697, 4.865], [2.684, 9.295, 6.349], [1.569, 1.542, 7.951], [9.377, 4.039, 4.484], [9.256, 8.631, 2.451], [2.17, 5.403, 0.813], [5.577, 7.563, 6.439], [1.811, 3.656, 5.811], [5.596, 4.666, 2.581], [8.096, 4.524, 9.555], [0.78, 7.856, 7.854], [1.317, 8.304, 0.535], [3.08, 0.344, 10.274], [8.513, 5.55, 2.057], [9.846, 5.167, 6.738]], "Sr": [[4.298, 4.003, 8.619], [8.611, 1.685, 1.964], [4.06, 7.833, 9.378], [7.784, 8.008, 9.82], [1.965, 0.666, 2.981], [6.743, 3.997, 6.312]], "Ta": [[5.973, 0.953, 8.49], [4.085, 7.585, 2.235], [5.415, 9.993, 4.734]]}}, "run_times": ["a learned potential's quench at 7 K/ps in LAMMPS, 4 melts to a run, 4 runs (399 to 403 atoms): 3,871 to 4,045 s each on 4 vCPUs (AMD EPYC).", "a learned potential's quench of 6 small cells in LAMMPS (83 atoms): 432 s on 4 vCPUs (AMD EPYC).", "r²SCAN relaxation, 6 runs (78 to 83 atoms): 39 to 71 s each on 16 vCPUs (Intel Xeon).", "r²SCAN single point, 6 runs (78 to 83 atoms): 8 to 17 s each on 16 vCPUs (Intel Xeon).", "HSE06 single point, 6 runs (78 to 83 atoms): 21 to 41 s each on 16 vCPUs (Intel Xeon)."]}